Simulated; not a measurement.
{"series": "O replaced by 2 X (2.8 per nm², or 1/2 for each (1×1) cell of the unreconstructed face), on bare rutile GeO₂(110)", "what_changes": "the halogen X", "about": "These values are gathered from the members' own records, and the series may have further members that aren't given here. A pair of members is compared in the methods that have both. The methods disagree on it if two put it in opposite orders, each by more than any stated margin, and it's otherwise too close to tell if one is within that margin. Signs are counted likewise. A percentage is null where the mean size is within the margin. Agreement between methods doesn't show that they're right.", "quantities": [{"quantity": "the mean energy of O(surface) + 2 HX(g) → 2 X(surface) + H₂O(g), in eV", "methods_and_checks": ["r²SCAN+rVV10, on the lowest structures that a search on learned potentials and DFT's relaxations found. A mean or a change counts from the starting surface. RPBE, rev-vdW-DF2 and HSE06 are single points on the r²SCAN+rVV10 structures and lattice, and of those only rev-vdW-DF2 has dispersion. The cell keeps the untreated lattice, so a modified layer can be strained. Energies have no zero-point, thermal or spin–orbit terms, and none is a barrier. These values haven't been checked against measurements."], "members": [{"member": "F", "note": "The added atoms lie on the surface, and break none of its back bonds.", "r²SCAN+rVV10": -1.6, "RPBE": -0.93, "rev-vdW-DF2": -1.26, "HSE06": -1.3}, {"member": "Cl", "note": "The added atoms lie on the surface, and break none of its back bonds.", "r²SCAN+rVV10": -1.13, "RPBE": -0.24, "rev-vdW-DF2": -0.95, "HSE06": -0.77}, {"member": "Br", "note": "The added atoms lie on the surface, and break none of its back bonds.", "r²SCAN+rVV10": -1.1, "RPBE": -0.12, "rev-vdW-DF2": -0.94, "HSE06": -0.68}], "agreement": {"margin": 0.03, "all methods": {"on_each_member's_sign": {"agree": 3, "disagree": 0}, "on_each_pair's_order": {"agree": 2, "disagree": 0, "too_close_to_tell": 1}}, "RPBE against r²SCAN+rVV10": {"on_each_member's_sign": {"agree": 3, "disagree": 0}, "on_each_pair's_order": {"agree": 2, "disagree": 0, "too_close_to_tell": 1}, "mean_difference": 0.847, "mean_absolute_difference_as_percent_of_the_mean_size": 66.3, "mean_absolute_difference_in_changes_between_members_as_percent_of_their_mean_size": 62.0}, "rev-vdW-DF2 against r²SCAN+rVV10": {"on_each_member's_sign": {"agree": 3, "disagree": 0}, "on_each_pair's_order": {"agree": 2, "disagree": 0, "too_close_to_tell": 1}, "mean_difference": 0.227, "mean_absolute_difference_as_percent_of_the_mean_size": 17.8, "mean_absolute_difference_in_changes_between_members_as_percent_of_their_mean_size": 36.0}, "HSE06 against r²SCAN+rVV10": {"on_each_member's_sign": {"agree": 3, "disagree": 0}, "on_each_pair's_order": {"agree": 2, "disagree": 0, "too_close_to_tell": 1}, "mean_difference": 0.36, "mean_absolute_difference_as_percent_of_the_mean_size": 28.2, "mean_absolute_difference_in_changes_between_members_as_percent_of_their_mean_size": 24.0}}}, {"quantity": "the rise of the vacuum level over the slab's inside, in eV", "methods_and_checks": ["r²SCAN+rVV10, on the lowest structures that a search on learned potentials and DFT's relaxations found. A mean or a change counts from the starting surface. RPBE, rev-vdW-DF2 and HSE06 are single points on the r²SCAN+rVV10 structures and lattice, and of those only rev-vdW-DF2 has dispersion. The cell keeps the untreated lattice, so a modified layer can be strained. Energies have no zero-point, thermal or spin–orbit terms, and none is a barrier. These values haven't been checked against measurements."], "members": [{"member": "F", "r²SCAN+rVV10": 0.71, "RPBE": 0.73, "rev-vdW-DF2": 0.71, "HSE06": 0.75}, {"member": "Cl", "r²SCAN+rVV10": 0.03, "RPBE": 0.1, "rev-vdW-DF2": 0.0, "HSE06": 0.02}, {"member": "Br", "r²SCAN+rVV10": -0.21, "RPBE": -0.17, "rev-vdW-DF2": -0.28, "HSE06": -0.24}], "agreement": {"margin": 0.03, "all methods": {"on_each_member's_sign": {"agree": 2, "disagree": 0, "too_close_to_tell": 1}, "on_each_pair's_order": {"agree": 3, "disagree": 0}}, "RPBE against r²SCAN+rVV10": {"on_each_member's_sign": {"agree": 2, "disagree": 0, "too_close_to_tell": 1}, "on_each_pair's_order": {"agree": 3, "disagree": 0}, "mean_difference": 0.0433, "mean_absolute_difference_as_percent_of_the_mean_size": 13.7, "mean_absolute_difference_in_changes_between_members_as_percent_of_their_mean_size": 5.4}, "rev-vdW-DF2 against r²SCAN+rVV10": {"on_each_member's_sign": {"agree": 2, "disagree": 0, "too_close_to_tell": 1}, "on_each_pair's_order": {"agree": 3, "disagree": 0}, "mean_difference": -0.0333, "mean_absolute_difference_as_percent_of_the_mean_size": 10.5, "mean_absolute_difference_in_changes_between_members_as_percent_of_their_mean_size": 7.6}, "HSE06 against r²SCAN+rVV10": {"on_each_member's_sign": {"agree": 2, "disagree": 0, "too_close_to_tell": 1}, "on_each_pair's_order": {"agree": 3, "disagree": 0}, "mean_difference": 0.0, "mean_absolute_difference_as_percent_of_the_mean_size": 8.4, "mean_absolute_difference_in_changes_between_members_as_percent_of_their_mean_size": 7.6}}}, {"quantity": "the energy to take off GeX₄(g), in eV", "methods_and_checks": ["r²SCAN+rVV10. Each value is one local removal from the lowest structure that a search found, with ligands from within 5 Å. What stays behind was only relaxed, so a value is an upper bound, and can jump by several eV between members with the atom that was within reach and how well its hole heals. All the methods share those structures, so their agreement doesn't make such a jump a trend in etching. None has been checked against a measurement. RPBE, rev-vdW-DF2 and HSE06 are single points on the r²SCAN+rVV10 structures and lattice, and of those only rev-vdW-DF2 has dispersion. The cell keeps the untreated lattice, so a modified layer can be strained. Energies have no zero-point, thermal or spin–orbit terms, and none is a barrier."], "members": [{"member": "F", "note": "Bonds cut: 5 Ge–O and 5 Ge–F. It had 1 of its 4 ligands, and took 3 from other atoms.", "r²SCAN+rVV10": 4.47, "RPBE": 1.53, "rev-vdW-DF2": 3.48, "HSE06": 3.23}, {"member": "Cl", "note": "Bonds cut: 5 Ge–O and 5 Ge–Cl. It had 1 of its 4 ligands, and took 3 from other atoms.", "r²SCAN+rVV10": 3.04, "RPBE": -0.54, "rev-vdW-DF2": 2.19, "HSE06": 1.46}, {"member": "Br", "note": "Bonds cut: 5 Ge–O and 5 Ge–Br. It had 1 of its 4 ligands, and took 3 from other atoms.", "r²SCAN+rVV10": 2.44, "RPBE": -1.4, "rev-vdW-DF2": 1.6, "HSE06": 0.69}], "agreement": {"margin": 0.03, "all methods": {"on_each_member's_sign": {"agree": 1, "disagree": 2}, "on_each_pair's_order": {"agree": 3, "disagree": 0}}, "RPBE against r²SCAN+rVV10": {"on_each_member's_sign": {"agree": 1, "disagree": 2}, "on_each_pair's_order": {"agree": 3, "disagree": 0}, "mean_difference": -3.45, "mean_absolute_difference_as_percent_of_the_mean_size": 104.1, "mean_absolute_difference_in_changes_between_members_as_percent_of_their_mean_size": 44.3}, "rev-vdW-DF2 against r²SCAN+rVV10": {"on_each_member's_sign": {"agree": 3, "disagree": 0}, "on_each_pair's_order": {"agree": 3, "disagree": 0}, "mean_difference": -0.893, "mean_absolute_difference_as_percent_of_the_mean_size": 26.9, "mean_absolute_difference_in_changes_between_members_as_percent_of_their_mean_size": 7.4}, "HSE06 against r²SCAN+rVV10": {"on_each_member's_sign": {"agree": 3, "disagree": 0}, "on_each_pair's_order": {"agree": 3, "disagree": 0}, "mean_difference": -1.52, "mean_absolute_difference_as_percent_of_the_mean_size": 45.9, "mean_absolute_difference_in_changes_between_members_as_percent_of_their_mean_size": 25.1}}}]}